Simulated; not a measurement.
{"film": "amorphous In–Ga–Zn oxide (In:Ga:Zn = 3:1:1)", "defect": "an added H₂ molecule", "series": "H₂ molecules in amorphous In–Ga–Zn oxide (In:Ga:Zn = 3:1:1), from site to site", "method": "Plane-wave PAW DFT in our DFT code, at the one k-point (¼, ¼, ¼) and at the film's own fixed lattice. r²SCAN found the structures, with the middle of a smooth cutoff at 330 eV in the searches and then at 540 eV. HSE06, DD-PBE0 and HISS are single points at those structures, at 510 eV. DD-PBE0 has 1/ε∞ = 0.26 of exact exchange, by the film's calculated ε∞, and HISS is a double range-separated hybrid. An even number of electrons was relaxed without spin, and then tested for a lower magnetic state in r²SCAN, but in the hybrids only at saddles with a narrow gap. \"HSE06, relaxed\" is no single point, but has each structure converged again in HSE06. At each charge DFT relaxed starting structures about the site, and for a full shell that stayed there a learned potential proposed more. The lowest form at the site was taken, which needn't be the lowest in the cell. Where hops were searched, it then settled, step by step, into any lower minimum that it reaches with its electrons kept, either over less than 0.2 eV or, if that minimum is no hop away, by a way no higher than its lowest hop. Values are for the settled form unless they say otherwise. Only intact H₂ was searched, and a split pair may lie lower. Its turning is treated as a harmonic vibration, which is crude in a wide void. A hop moves an O or H by over 1.5 Å to another site, or changes what an H is bonded to. It keeps any trapped electrons at every minimum and saddle on its way, and in r²SCAN has a barrier back of at least 0.15 eV. Its barrier is r²SCAN's highest saddle over the start, with no zero-point energy or correction for images. Where it has several, those within 0.1 eV of that one were tested too, and some lower ones, as where its prefactor is large. Its rate adds the waiting time over any of them that lengthens the wait by a quarter or more in some method. An untested one may still be the slowest. A rate is along that one way, and counts no time in any minimum but the start. A hop's end may fall further. A single hop may be undone, so these aren't the activation energies of diffusion. Climbing-image nudged elastic bands (NEBs) ran towards the likeliest neighbouring minima. A saddle was sought at each hump, and any that converged was relaxed down both sides, until saddles, or NEBs with no hump, joined the two ends, or a few rounds had run. The lowest hops found are given, with each sort of end in turn. Rates are from harmonic transition-state theory with quantum modes and no thermal expansion, times Skodje and Truhlar's tunnelling factor for a parabolic barrier. A prefactor is one saddle's rate divided by exp(−barrier/kT), so it includes the zero-point energy, which the barrier leaves out. Every method's rate has r²SCAN's prefactor, in which any other mode within 15 cm⁻¹ of zero counts as 15. The modes are the whole cell's, at the lower cutoff. Structures and charges are r²SCAN's. In, Ga and Zn count as bonded to O within 2.65, 2.35 and 2.5 Å, and to H within 2.45, 2.2 and 2.25. A bond to O is broken or made if it passes that by 0.15 Å on both sides. Coordinates are in Å from the O, the vacant site, the H or the middle of two H.", "film's_making": "The film is modelled by 8 cubic, periodic and stoichiometric cells of 168 atoms, with no surface and no hydrogen of their own. A learned potential cooled each from a melt, at 10 K/ps from 1,900 to 700 K, at no pressure. r²SCAN relaxed the cells to zero pressure, though a cube keeps a shear stress of about 1 GPa, and aged them: it put a vacancy (neutral, and +2) or a proton at each O, or a hydride beside each metal atom, relaxed, undid that and relaxed again, and kept any form that was over 0.04 eV lower with no O–O or metal–metal bond. A wider search can still find lower ones. A sputtered or ALD film isn't made so, and its structure may differ.", "known_errors": "At 34 sites r²SCAN's search was repeated with twice the effort and another seed. Of their 50 lowest barriers, 37 stayed within 0.05 eV. The rest moved by a median of 24%, and three several-fold, mostly as the defect began in another form. At the full cutoff and with opposite finite differences, 12 hops' r²SCAN prefactors moved by 0.08 of a decade (root mean square; 20%), but the harmonic approximation itself wasn't tested. Converged again in cells eight times as large, in r²SCAN at the lower cutoff, 61 barriers moved by 0.10 eV (root mean square; 12% of their mean), and most where the defect rearranges the film widely. Nine more had saddles whose filled level lay over r²SCAN's conduction edge or within 0.3 eV of it, and at least four of those ionised. Even with their electrons kept at the defect, the nine fell by 25% on average (17% in HSE06 at those structures), and two by over 75%. At the same structures, 31 r²SCAN barriers differed in VASP by 0.05 eV (root mean square; 6%). Against the RPA at the same structures, 36 barriers of defects with H were on average 12% lower in r²SCAN, and 7 to 8% in HSE06 and DD-PBE0, while HISS's scattered by 12%. For 24 of bare vacancies, the root mean square difference was 5% in HSE06 and DD-PBE0, 10% in r²SCAN and 14% in HISS.", "lab_check": "We found no measured barrier or rate that is known to be this defect's, so these values are unchecked. Models of films' anneals and transistors' drift that were built on like calculations have missed their tests against measurements.", "cell": {"atoms": "In42 Ga14 Zn14 O98", "side_Å": 13.01, "film's_density_g/cm³": 6.27}, "site": "cell 1, site 111, an O that was chosen beside its cell's widest void", "charges": [{"charge": "0", "start": {"hydrogen_is": "H₂", "hydrogen": [{"nearest_O_Å": 2.199, "other_H_Å": 0.751, "Bader_charge_e": 0.03}, {"nearest_O_Å": 2.587, "other_H_Å": 0.751, "Bader_charge_e": -0.05}]}, "search": "33 relaxations at neighbouring places, 27 NEBs and 33 saddles", "hops": [{"hop": "from H₂ to one H on metal and a hydroxyl", "saddles_on_the_way": 2, "H_moves_Å": [1.4, 1.49], "film's_change": {"furthest_move": "Zn by 0.83 Å", "move_over_0.5_Å": "1 Zn and 1 O", "bonds_broken": "1 In–O and 1 Zn–O", "bonds_made": "1 Zn–O"}, "saddle": {"its_unstable_mode_moves_most": "H", "hydrogen": [{"nearest_O_Å": 1.368, "next_O_Å": 2.74, "between_those_O_Å": 3.41, "nearest_O's_metals": "Zn at 1.99 Å (4 O), In at 2.16 Å (6 O), In at 2.18 Å (5 O)", "other_H_Å": 0.904, "Bader_charge_e": 0.34}, {"nearest_O_Å": 2.272, "its_metals": "In at 2.10 Å (5 O)", "other_H_Å": 0.904, "Bader_charge_e": -0.36}], "atoms_within_3.5_Å_of_the_moving_H_xyz": "H 0.00 0.00 0.00; H 0.24 -0.04 -0.87; O -0.40 0.08 1.30; In -0.75 -1.73 -1.63; O 0.91 -2.54 -0.43; Zn -1.25 1.85 1.65; O -2.53 -0.63 -0.98; In -2.32 -0.92 1.40; O 2.50 -0.69 1.36; In 1.32 0.47 2.58; In 3.31 0.60 0.01; O 2.43 2.31 -0.59; O -0.93 -0.37 -3.28", "imaginary_wavenumber_cm⁻¹": 640}, "end": {"hydrogen_is": "one H on metal and a hydroxyl", "hydrogen": [{"nearest_O_Å": 0.98, "next_O_Å": 2.61, "between_those_O_Å": 2.88, "nearest_O's_metals": "Zn at 2.07 Å (4 O), In at 2.25 Å (6 O), In at 2.27 Å (5 O)", "other_H_Å": 1.75, "Bader_charge_e": 0.58}, {"nearest_O_Å": 2.562, "its_metals": "In at 1.82 Å (5 O)", "other_H_Å": 1.75, "Bader_charge_e": -0.43}]}, "end_over_the_start_eV": {"r²SCAN": -0.12, "HSE06": -0.26, "DD-PBE0": -0.27, "HISS": -0.29, "HSE06, relaxed": -0.25}, "barrier_eV": {"r²SCAN": 0.31, "HSE06": 0.32, "DD-PBE0": 0.33, "HISS": 0.4, "HSE06, relaxed": 0.33}, "barrier's_range_across_methods": {"eV": 0.09, "percent_of_their_mean": 25}, "zero-point_change_eV": -0.01, "rates": {"100 °C": {"prefactor_THz": 0.95, "log10_of_the_rate_per_second": {"r²SCAN": 7.7, "HSE06": 7.6, "DD-PBE0": 7.6, "HISS": 6.6, "HSE06, relaxed": 7.5}, "range_in_decades": 1.2, "H's_rate_over_D's": 2.2}, "250 °C": {"prefactor_THz": 0.55, "log10_of_the_rate_per_second": {"r²SCAN": 8.7, "HSE06": 8.6, "DD-PBE0": 8.6, "HISS": 7.9, "HSE06, relaxed": 8.6}, "range_in_decades": 0.8, "H's_rate_over_D's": 2.0}, "400 °C": {"prefactor_THz": 0.39, "log10_of_the_rate_per_second": {"r²SCAN": 9.2, "HSE06": 9.2, "DD-PBE0": 9.1, "HISS": 8.6, "HSE06, relaxed": 9.1}, "range_in_decades": 0.6, "H's_rate_over_D's": 1.9}}}, {"hop": "from H₂ to one H on metal and a hydroxyl", "saddles_on_the_way": 1, "H_moves_Å": [2.04, 1.28], "film's_change": {"furthest_move": "Zn by 0.55 Å", "move_over_0.5_Å": "1 Zn", "bonds_broken": "1 In–O"}, "saddle": {"its_unstable_mode_moves_most": "H", "hydrogen": [{"nearest_O_Å": 1.335, "next_O_Å": 2.86, "between_those_O_Å": 3.16, "nearest_O's_metals": "Zn at 2.03 Å (4 O), In at 2.17 Å (6 O), In at 2.19 Å (5 O)", "other_H_Å": 0.94, "Bader_charge_e": 0.35}, {"nearest_O_Å": 2.269, "its_metals": "Zn at 1.86 Å (3 O)", "other_H_Å": 0.94, "Bader_charge_e": -0.37}], "atoms_within_3.5_Å_of_the_moving_H_xyz": "H 0.00 0.00 0.00; H 0.07 0.55 -0.76; O -0.16 -0.61 1.18; Zn -1.05 1.14 1.71; Zn -0.52 2.26 -1.18; O -2.20 -1.47 -1.07; In -2.05 -1.66 1.27; In 1.58 -0.29 2.48; O -1.26 2.68 0.59; O 1.28 -2.85 -0.68; O -2.84 0.45 1.45; O 2.75 1.54 -0.67; In -0.50 -2.68 -1.73; O 0.27 1.34 3.15; O 2.86 -1.46 1.34; O -0.50 -1.18 -3.24", "imaginary_wavenumber_cm⁻¹": 740}, "end": {"hydrogen_is": "one H on metal and a hydroxyl", "hydrogen": [{"nearest_O_Å": 0.98, "next_O_Å": 1.92, "between_those_O_Å": 2.87, "nearest_O's_metals": "In at 2.18 Å (6 O), In at 2.22 Å (5 O), Zn at 2.30 Å (4 O)", "other_H_Å": 2.616, "Bader_charge_e": 0.6}, {"nearest_O_Å": 2.576, "its_metals": "Zn at 1.69 Å (3 O), Zn at 1.78 Å (4 O)", "other_H_Å": 2.616, "Bader_charge_e": -0.44}]}, "end_over_the_start_eV": {"r²SCAN": -0.2, "HSE06": -0.31, "DD-PBE0": -0.32, "HISS": -0.37, "HSE06, relaxed": -0.3}, "barrier_eV": {"r²SCAN": 0.39, "HSE06": 0.43, "DD-PBE0": 0.44, "HISS": 0.54, "HSE06, relaxed": 0.44}, "barrier's_range_across_methods": {"eV": 0.15, "percent_of_their_mean": 34}, "zero-point_change_eV": -0.04, "rates": {"100 °C": {"prefactor_THz": 6.3, "log10_of_the_rate_per_second": {"r²SCAN": 7.5, "HSE06": 7.0, "DD-PBE0": 6.8, "HISS": 5.4, "HSE06, relaxed": 6.9}, "range_in_decades": 2.1, "H's_rate_over_D's": 2.7}, "250 °C": {"prefactor_THz": 2.9, "log10_of_the_rate_per_second": {"r²SCAN": 8.7, "HSE06": 8.3, "DD-PBE0": 8.2, "HISS": 7.2, "HSE06, relaxed": 8.3}, "range_in_decades": 1.5, "H's_rate_over_D's": 2.3}, "400 °C": {"prefactor_THz": 1.9, "log10_of_the_rate_per_second": {"r²SCAN": 9.3, "HSE06": 9.0, "DD-PBE0": 8.9, "HISS": 8.2, "HSE06, relaxed": 9.0}, "range_in_decades": 1.2, "H's_rate_over_D's": 2.1}}}, {"hop": "H₂ moves to another place", "saddles_on_the_way": 1, "H_moves_Å": [3.48, 3.87], "film's_change": {"furthest_move": "O by 0.33 Å"}, "saddle": {"its_unstable_mode_moves_most": "H", "hydrogen": [{"nearest_O_Å": 1.951, "other_H_Å": 0.752, "Bader_charge_e": 0.1}, {"nearest_O_Å": 2.306, "its_metals": "Zn at 2.24 Å (4 O), In at 2.26 Å (5 O)", "other_H_Å": 0.752, "Bader_charge_e": -0.11}], "atoms_within_3.5_Å_of_the_moving_H_xyz": "H 0.00 0.00 0.00; H -0.62 -0.12 0.41; Zn 0.77 2.04 -0.54; In -0.68 -0.90 -1.96; O 0.13 1.01 -2.07; O 0.45 1.94 1.35; Zn 0.59 0.31 2.35; O -0.65 -2.33 -0.36; O -1.35 -0.04 2.21; O 1.34 -1.47 2.07; O 1.12 -1.91 -2.42; In -0.36 -2.61 2.06; O -2.00 2.78 -0.13; In -1.95 2.08 1.90; O -2.66 0.56 -2.10", "imaginary_wavenumber_cm⁻¹": 259}, "end": {"hydrogen_is": "H₂", "hydrogen": [{"nearest_O_Å": 1.966, "other_H_Å": 0.757, "Bader_charge_e": 0.05}, {"nearest_O_Å": 2.205, "its_metals": "In at 2.39 Å (4 O)", "other_H_Å": 0.757, "Bader_charge_e": -0.08}]}, "end_over_the_start_eV": {"r²SCAN": 0.31, "HSE06": 0.27, "DD-PBE0": 0.26, "HISS": 0.21, "HSE06, relaxed": 0.28}, "barrier_eV": {"r²SCAN": 0.65, "HSE06": 0.63, "DD-PBE0": 0.62, "HISS": 0.61, "HSE06, relaxed": 0.63}, "barrier's_range_across_methods": {"eV": 0.04, "percent_of_their_mean": 7}, "zero-point_change_eV": 0.05, "rates": {"100 °C": {"prefactor_THz": 0.36, "log10_of_the_rate_per_second": {"r²SCAN": 2.7, "HSE06": 3.1, "DD-PBE0": 3.1, "HISS": 3.3, "HSE06, relaxed": 3.1}, "range_in_decades": 0.6, "H's_rate_over_D's": 1.1}, "250 °C": {"prefactor_THz": 0.47, "log10_of_the_rate_per_second": {"r²SCAN": 5.4, "HSE06": 5.6, "DD-PBE0": 5.7, "HISS": 5.8, "HSE06, relaxed": 5.6}, "range_in_decades": 0.4, "H's_rate_over_D's": 1.2}, "400 °C": {"prefactor_THz": 0.53, "log10_of_the_rate_per_second": {"r²SCAN": 6.8, "HSE06": 7.0, "DD-PBE0": 7.1, "HISS": 7.1, "HSE06, relaxed": 7.0}, "range_in_decades": 0.3, "H's_rate_over_D's": 1.3}}}]}], "note_on_the_runs": "A run of rough relaxations has up to four, with the time of all and the steps of the longest.", "run_times": ["rough r²SCAN relaxations of a search, in our DFT code, 9 runs (170 atoms): 144 to 552 s each on 8 vCPUs (AMD EPYC, Intel Xeon).", "rough r²SCAN bands, with their saddles and descents, in our DFT code, 27 runs (170 atoms): 155 to 3,953 s each on 8 vCPUs (AMD EPYC, Intel Xeon).", "r²SCAN saddle search and single point, in our DFT code, 3 runs (170 atoms): 313 to 347 s each on 8 vCPUs (AMD EPYC).", "single points in HSE06, DD-PBE0, HISS, with the search for lower states, in our DFT code, 6 runs (170 atoms): 39 to 48 s each on one H200.", "HSE06 saddle search and single point, in our DFT code, 3 runs (170 atoms): 35 to 39 s each on one H200.", "r²SCAN relaxation and single point, in our DFT code, 3 runs (170 atoms): 264 to 322 s each on 8 vCPUs (AMD EPYC).", "HSE06 relaxation and single point, in our DFT code, 3 runs (170 atoms): 24 to 27 s each on one H200.", "the whole cell's rough r²SCAN force constants, by finite differences, in our DFT code, 4 runs (170 atoms): 187 to 215 s each on one H200."]}